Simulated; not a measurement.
{"formula": "Fr3RbF4", "space_group": "Cmmm", "property": "orbital make-up of the electronic states", "method": {"name": "r²SCAN, with Löwdin's projections of the states", "program": "our DFT code", "known_error": "In our tests on 61 crystals, our DFT code and VASP agreed within 0.05 eV on a centre and 1 point on a share nine times in ten, but another choice of orbitals often changes a share by 10 to 60% of itself, and typically moves a centre by 0.1 eV, or by 0.3 for an early metal's d and 0.7 for a metal's p."}, "notes": ["Our DFT code projects the states on free atoms' orbitals, made orthogonal by Löwdin's method, and our own script averages over energy, so counts and shares are approximate.", "A shell's centre is the mean energy of the middle 80% of its filled states, over all its element's atoms, and its marks are the means around their 10% and 90% points. Its count includes its share of the bonds, so a formally empty shell has one too.", "What a shell has below the lowest energy that is counted, as in the 2s bands of N, O and F, is left out, so its count can be short.", "Energies are from the valence-band top, and states are counted down to −12 eV, or −17 for Rb 4p. A shell may have gaps between its marks, so its centre is a mean and needn't be a level. Weight in a distant band can pull a mark far out, and the centre too.", "The shares of the highest filled and the lowest empty state are means over any states that are degenerate with them. Those within 0.3 eV can differ, since a flatter band nearby can outweigh that state.", "These states are calculated without spin–orbit coupling, which would split Rb 4p.", "The remaining notes are on the crystal's structure and ground state.", "Nearly all the compounds of Fr from which the hull is built are copies of like elements' compounds, so a missing competing phase is likelier than usual.", "The gap of a halide in r²SCAN is typically 25 to 35% too narrow, by our tests.", "With spin–orbit coupling a gap in r²SCAN is usually too narrow, so it needn't be nearer the real one than the gap without."], "caution": "Some of these results are doubtful; see the notes after them.", "structure": {"cell": {"a": 8.552, "b": 12.079, "c": 4.274}, "sites": [["Fr", "2a", 0, 0, 0], ["Fr", "4f", 0.25, 0.25, 0.5], ["Rb", "2b", 0.5, 0, 0], ["F", "4h", 0.2644, 0, 0.5], ["F", "4i", 0, 0.2588, 0]], "relaxed_in": "r²SCAN", "starting_structure": "a guess, made by putting other elements into another crystal's structure, with its cell estimated from like compounds, by learned potentials and a fit to DFT's volumes"}, "values": {"filled_shells": {"Rb 4p": {"electrons_per_atom": 6.0, "centre_eV": -8.12, "lower_mark_eV": -8.2, "upper_mark_eV": -8.0}, "F 2p": {"electrons_per_atom": 5.8, "centre_eV": -0.66, "lower_mark_eV": -1.4, "upper_mark_eV": -0.2}}, "shares_within_0.3_eV_of_the_valence_band_top_percent": {"F 2p": 88, "the rest": 12}, "shares_within_0.3_eV_of_the_conduction_band_bottom_percent": {"F 2p": 1, "the rest": 99}, "shares_of_the_highest_filled_state_percent": {"F 2p": 88, "the rest": 12}, "shares_of_the_lowest_empty_state_percent": {"the rest": 100}}, "ground_state": {"method": "r²SCAN", "program": "our DFT code", "energy_above_hull_meV_per_atom": 14, "magnetic_order": "none"}, "notes_on_the_results": {"notes": ["The highest energy at which Rb 4p holds most of the states is −7.96 eV, and the next band begins 2.25 eV above that.", "The rest of the states lies in shells that aren't named, such as most elements' outer s, or in no orbital, as between the atoms. At the conduction-band bottom it is so large that the named shells are a poor description. Most metals' empty p shells aren't projected on, so their neighbours' counts and shares take in part of that weight."]}, "run_times": {"this_property": ["Our DFT code, r²SCAN single point with density of states (8 atoms, 96 k-points, 832-point k-mesh for the density of states): 19 s on 16 vCPUs (Intel Xeon)."]}}